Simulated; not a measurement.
{"formula": "Sr5P4", "space_group": "Cmce", "property": "orbital make-up of the electronic states", "method": {"name": "r²SCAN+rVV10, with Löwdin's projections of the states", "program": "our DFT code", "known_error": "In our tests on 61 crystals, our DFT code and VASP agreed within 0.05 eV on a centre and 1 point on a share nine times in ten, but another choice of orbitals often changes a share by 10 to 60% of itself, and typically moves a centre by 0.1 eV, or by 0.3 for an early metal's d and 0.7 for a metal's p."}, "notes": ["Our DFT code projects the states on free atoms' orbitals, made orthogonal by Löwdin's method, and our own script averages over energy, so counts and shares are approximate.", "A shell's centre is the mean energy of the middle 80% of its filled states, over all its element's atoms, and its marks are the means around their 10% and 90% points. Its count includes its share of the bonds, so a formally empty shell has one too.", "Energies are from the valence-band top, and states are counted down to −17 eV. A shell may have gaps between its marks, so its centre is a mean and needn't be a level. Weight in a distant band can pull a mark far out, and the centre too.", "The shares of the highest filled and the lowest empty state are means over any states that are degenerate with them. Those within 0.3 eV can differ, since a flatter band nearby can outweigh that state.", "The rest of the states lies in shells that aren't named, such as most elements' outer s, or in no orbital, as between the atoms. Most metals' empty p shells aren't projected on, so their neighbours' counts and shares take in part of that weight.", "The empty d shell of Sr is projected on for the shares, and not for the counts.", "The d shell of Sr is wide enough to take in part of the neighbours' states, so its weight in the filled states can be too high."], "caution": "The crystal's structure or ground state is in some doubt; see the notes after the results.", "structure": {"cell": {"a": 15.725, "b": 7.917, "c": 7.963}, "sites": [["Sr", "4a", 0, 0, 0], ["Sr", "16g", 0.147, 0.1687, 0.3364], ["P", "8d", 0.1964, 0, 0], ["P", "8f", 0, 0.103, 0.6025]], "relaxed_in": "r²SCAN+rVV10", "starting_structure": "a guess, made by putting other elements into another crystal's structure, and relaxing or resizing it with learned potentials"}, "values": {"filled_shells": {"P 3p": {"electrons_per_atom": 4.7, "centre_eV": -1.68, "lower_mark_eV": -3.5, "upper_mark_eV": -0.6}}, "shares_within_0.3_eV_of_the_valence_band_top_percent": {"P 3p": 80, "Sr 4d": 15, "the rest": 5}, "shares_within_0.3_eV_of_the_conduction_band_bottom_percent": {"Sr 4d": 54, "P 3p": 27, "the rest": 19}, "shares_of_the_highest_filled_state_percent": {"P 3p": 88, "Sr 4d": 5, "the rest": 7}, "shares_of_the_lowest_empty_state_percent": {"Sr 4d": 50, "P 3p": 27, "the rest": 22}}, "ground_state": {"method": "r²SCAN+rVV10", "program": "our DFT code", "energy_above_hull_meV_per_atom": 0, "magnetic_order": "none"}, "notes_on_the_results": {"notes": ["The remaining notes are on the crystal's structure and ground state.", "The crystal's relaxation began in space group Pnma with 36 atoms in the primitive cell, and ended within 0.03 Å of the higher symmetry of space group Cmce.", "At its size, the gap in r²SCAN+rVV10 is typically 20 to 40% too narrow, by our tests, and can be under half the real one."]}, "run_times": {"this_property": ["Our DFT code, r²SCAN+rVV10 single point with density of states, 2 runs (18 atoms, 4×4×4 k-mesh, 448-point k-mesh for the density of states): 40 to 42 s each on 16 vCPUs (AMD EPYC).", "Of these, the runs added for the analysis of the shells (methods run: r²SCAN+rVV10) used 11 vCPU-minutes.", "Of these, the runs added for the analysis of the band edges (methods run: r²SCAN+rVV10) used 11 vCPU-minutes.", "A calculation may also rest on runs that weren't added for it."]}}